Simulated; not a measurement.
{"subject": "Diffusion of Si along the Σ11 (113)[1-10] symmetric tilt boundary of Ir (fcc)", "series": ["Solutes and the host's own atoms diffusing along the Σ11 (113)[1-10] symmetric tilt boundary of Ir (fcc), in which the moving element changes", "Diffusion of Si along grain boundaries of Ir (fcc), in which the boundary changes", "Diffusion of Si along the Σ11 (113)[1-10] symmetric tilt boundary of metals, in which the host changes"], "method": "Plane-wave PAW r²SCAN, at a cutoff of 570 eV, with no spin–orbit coupling, zero-point energy, tunnelling or entropy. The periodic cell has 154 sites and one defect, 9.0 Å from its images. Its size is fixed, as are the atoms at its second boundary, 12.9 Å away. The perfect crystal's cell has 108 sites, and meshes that are about as dense. A learned potential proposed the defect's forms and the hops between them, some of several atoms at once, within about 4.5 Å of the boundary. An optimiser of ours then relaxed on r²SCAN's forces the forms that might be lowest, and the forms and saddles of the lowest routes, aiming at 0.03 eV/Å, on 4 k-points and with a Gaussian smearing of 0.25 eV. Those runs had no spin. Hops in which atoms pass from site to site in a ring round the cell were left out. Each relaxed hop was traced from end to end, in steps that move no atom by more than about 1 Å, so a short one may have no points but its ends and its top. No frequencies were calculated. Each energy is a single point on 28 k-points, with a search for lower electronic states, extrapolated from a smearing of 0.15 eV. There the program solves a few k-points and interpolates to the rest, and the search's trials take a coarser mesh. The other methods are such single points on r²SCAN's deciding structures, on 28 k-points, scaled to their own volume of Ir: PBEsol (330 eV, lengths × 0.9959) and RPBE (330 eV, lengths × 1.011). Lengths, charges and moments are r²SCAN's. A route is a chain of hops that carries Si on without end, at least partly along the named direction, and its migration barrier is its highest point over that defect's lowest form. A guest and its vacancy or extra atom travel together, within about half the cell's width, so routes on which they part are left out. Each activation energy counts from the lowest state in its own cell, so where the boundary binds the mover it can have a higher one than the crystal and still carry more. An activation energy adds the cost of forming that defect from the lowest state of Si in the same cell, with the host's atoms taken from or given to the perfect crystal.", "known_errors": "In random cases without a gap, a second search, twice as hard and on another potential, changed the easiest direction's value by 0.03 eV on average (2% of the mean value), and by over 0.1 eV in 4 of 32, and the other direction's by 0.02 eV on average (1% of the mean value), and by over 0.1 eV in 3 of 32. In tests, mostly of metals' grain boundaries, a new search in a cell of about twice the area changed the easiest direction's value by 0.15 eV on average (8% of the mean value), and by over 0.1 eV in 7 of 12, and the other direction's by 0.13 eV on average (6% of the mean value), and by over 0.1 eV in 3 of 11. One ordered boundary or interface at 0 K isn't a real one, which is more disordered and has many routes.", "lab_check": "This sort missed its lab check, of activation energies in metals. Differences between guests in one metal were off by 0.41 eV, or 148% of their measured size. Differences between metals' self-diffusion were off by 0.50 eV, or 54% of their measured size. Most guests' measurements are of the triple product, which includes segregation, and were compared with the route's top over the guest in the perfect crystal. The median of three of our higher-energy boundaries stood for a polycrystal. Each was taken in its easiest direction, though a real polycrystal needs the harder ones too.", "clean_boundary": {"method": "r²SCAN", "crystal": "fcc", "sigma": 11, "disorientation_deg": 50.48, "energy_J_m2": 0.605, "excess_volume_A": 0.13, "work_of_separation_J_m2": 5.66, "roomiest_hole_radius_A": 2.08, "roomiest_hole_radius_in_the_bulk_A": 1.92, "repeat_in_coincidence_cells": 1, "found_by": "A search of 2,755 trials on interatomic potentials, ranked by the learned PET-MAD, varied the grains' slide, the boundary's number of atoms and its repeat, at the crystal's composition. r²SCAN relaxed the lowest candidates, and this is the lowest of those that ended soundly, or the simplest that ties with it."}, "in_the_perfect_crystal": [{"defect": "Si on a site", "searched": {"PET-MAD": {"starts": 5, "forms": 1}, "r²SCAN": {"forms": 1}}, "forms": [{"form": "A", "Si": {"neighbours_A": {"Ir": [2.7, 2.7, 2.7, 2.7, 2.7, 2.7, 2.7, 2.7, 2.7, 2.7, 2.7, 2.7]}, "next_atom_beyond_those_A": 3.84, "Voronoi_volume_A3": 13.9, "from_the_nearest_Ir_site_A": 0.0, "Bader_charge_e": 1.0}, "over_the_lowest_form_eV": {"r²SCAN": 0.0}}], "lowest_form_over_the_lowest_state_of_Si_here_eV": {"r²SCAN": 0.0, "PBEsol": 0.0, "RPBE": 0.0}}, {"defect": "Si in place of Ir, with one Ir vacancy", "searched": {"PET-MAD": {"starts": 20, "forms": 4, "paths": 8}, "r²SCAN": {"forms": 3, "paths": 2}}, "forms": [{"form": "A", "Si": {"neighbours_A": {"Ir": [2.57, 2.57, 2.57, 2.58, 2.7, 2.7, 2.81, 2.81, 2.81, 2.81, 2.9]}, "next_atom_beyond_those_A": 3.66, "Voronoi_volume_A3": 15.2, "from_the_nearest_Ir_site_A": 0.22, "Bader_charge_e": 1.0}, "emptiest_Ir_site_before_it_was_emptied": {"neighbours_A": {"Ir": [2.72, 2.72, 2.72, 2.72, 2.72, 2.72, 2.72, 2.72, 2.72, 2.72, 2.72, 2.72]}, "next_atom_beyond_those_A": 3.84, "Voronoi_volume_A3": 14.2}, "nearest_atom_to_that_site_now_A": 2.5, "Si_to_that_A": 2.5, "over_the_lowest_form_eV": {"r²SCAN": 0.0}}, {"form": "B", "Si": {"neighbours_A": {"Ir": [2.63, 2.63, 2.64, 2.64, 2.64, 2.7, 2.7, 2.76, 2.76, 2.76, 2.76, 2.85]}, "next_atom_beyond_those_A": 3.75, "Voronoi_volume_A3": 14.0, "from_the_nearest_Ir_site_A": 0.13, "Bader_charge_e": 1.02}, "emptiest_Ir_site_before_it_was_emptied": {"neighbours_A": {"Ir": [2.72, 2.72, 2.72, 2.72, 2.72, 2.72, 2.72, 2.72, 2.72, 2.72, 2.72, 2.72]}, "next_atom_beyond_those_A": 3.84, "Voronoi_volume_A3": 14.2}, "nearest_atom_to_that_site_now_A": 2.67, "Si_to_that_A": 5.31, "over_the_lowest_form_eV": {"r²SCAN": 0.09}}], "lowest_form_over_the_lowest_state_of_Si_here_eV": {"r²SCAN": 1.51, "PBEsol": 1.73, "RPBE": 1.41}, "main_hops": [{"hop": 1, "between_forms": ["A", "A"], "atoms_that_move_A": [["Si", 2.29]], "Si_at_the_top": {"neighbours_A": {"Ir": [2.34, 2.35, 2.35, 2.35]}, "next_atom_beyond_those_A": 3.0, "Voronoi_volume_A3": 17.0, "Bader_charge_e": 1.72}, "top_over_its_two_ends_eV": {"r²SCAN": [0.1, 0.1]}, "top_over_the_lowest_form_eV": {"r²SCAN": 0.1}}, {"hop": 2, "between_forms": ["A", "A"], "atoms_that_move_A": [["Ir", 2.63]], "Ir_at_the_top": {"neighbours_A": {"Si": [2.27], "Ir": [2.48, 2.53, 2.69, 2.69, 2.79]}, "next_atom_beyond_those_A": 3.23, "Voronoi_volume_A3": 17.8, "Bader_charge_e": -0.45}, "top_over_its_two_ends_eV": {"r²SCAN": [1.7, 1.7]}, "top_over_the_lowest_form_eV": {"r²SCAN": 1.7}}], "lowest_route_in_any_direction": {"hops_in_a_repeat": 4, "repeat_A": 2.72, "highest_hop": 2, "migration_barrier_eV": {"r²SCAN": 1.7, "PBEsol": 1.87, "RPBE": 1.57}}}, {"defect": "Si as an interstitial, or on a site beside an interstitial Ir atom", "not_calculated": "The learned potential put this defect's forms, and any routes that it found, over 1 eV above another's."}], "at_the_boundary": [{"defect": "Si on a site", "searched": {"PET-MAD": {"starts": 20, "forms": 4}, "r²SCAN": {"forms": 2}}, "forms": [{"form": "A", "Si": {"height_A": 1.31, "neighbours_A": {"Ir": [2.44, 2.62, 2.62, 2.62, 2.64, 2.64, 2.72, 2.72, 2.78, 2.79, 2.84]}, "next_atom_beyond_those_A": 3.74, "Voronoi_volume_A3": 14.1, "from_the_nearest_Ir_site_A": 0.02, "Bader_charge_e": 1.14}, "over_the_lowest_form_eV": {"r²SCAN": 0.0}}], "lowest_form_over_the_lowest_state_of_Si_here_eV": {"r²SCAN": 0.0, "PBEsol": 0.0, "RPBE": 0.0}}, {"defect": "Si in place of Ir, with one Ir vacancy", "searched": {"PET-MAD": {"starts": 103, "forms": 79, "paths": 266}, "r²SCAN": {"forms": 10, "paths": 8, "further_tops_looked_at": 1}}, "forms": [{"form": "A", "Si": {"height_A": 1.36, "neighbours_A": {"Ir": [2.43, 2.53, 2.56, 2.6, 2.61, 2.63, 2.76, 2.82, 2.82, 2.85]}, "next_atom_beyond_those_A": 3.68, "Voronoi_volume_A3": 15.2, "from_the_nearest_Ir_site_A": 0.09, "Bader_charge_e": 1.17}, "emptiest_Ir_site_before_it_was_emptied": {"height_A": 1.29, "neighbours_A": {"Ir": [2.58, 2.67, 2.67, 2.67, 2.67, 2.68, 2.72, 2.72, 2.76, 2.76, 2.8]}, "next_atom_beyond_those_A": 3.75, "Voronoi_volume_A3": 14.6}, "nearest_atom_to_that_site_now_A": 2.48, "Si_to_that_A": 2.67, "over_the_lowest_form_eV": {"r²SCAN": 0.0}}, {"form": "B", "Si": {"height_A": 1.29, "neighbours_A": {"Ir": [2.43, 2.6, 2.62, 2.63, 2.65, 2.66, 2.68, 2.76, 2.77, 2.77, 2.84]}, "next_atom_beyond_those_A": 3.75, "Voronoi_volume_A3": 14.0, "from_the_nearest_Ir_site_A": 0.05, "Bader_charge_e": 1.13}, "emptiest_Ir_site_before_it_was_emptied": {"height_A": 1.29, "neighbours_A": {"Ir": [2.58, 2.67, 2.67, 2.67, 2.67, 2.68, 2.72, 2.72, 2.76, 2.76, 2.8]}, "next_atom_beyond_those_A": 3.75, "Voronoi_volume_A3": 14.6}, "nearest_atom_to_that_site_now_A": 2.47, "Si_to_that_A": 3.72, "over_the_lowest_form_eV": {"r²SCAN": 0.23}}, {"form": "C", "Si": {"height_A": 0.95, "neighbours_A": {"Ir": [2.55, 2.57, 2.57, 2.7, 2.7, 2.79, 2.79, 2.81, 2.94, 2.94]}, "next_atom_beyond_those_A": 3.52, "Voronoi_volume_A3": 16.8, "from_the_nearest_Ir_site_A": 0.34, "Bader_charge_e": 0.97}, "emptiest_Ir_site_before_it_was_emptied": {"height_A": 1.29, "neighbours_A": {"Ir": [2.58, 2.67, 2.67, 2.67, 2.67, 2.68, 2.72, 2.72, 2.76, 2.76, 2.8]}, "next_atom_beyond_those_A": 3.75, "Voronoi_volume_A3": 14.6}, "nearest_atom_to_that_site_now_A": 2.24, "Si_to_that_A": 2.24, "over_the_lowest_form_eV": {"r²SCAN": 0.37}}, {"form": "D", "Si": {"height_A": 0.5, "neighbours_A": {"Ir": [2.27, 2.32, 2.46, 2.55, 2.74]}, "next_atom_beyond_those_A": 3.05, "Voronoi_volume_A3": 17.7, "from_the_nearest_Ir_site_A": 1.3, "Bader_charge_e": 1.58}, "emptiest_Ir_site_before_it_was_emptied": {"height_A": 1.29, "neighbours_A": {"Ir": [2.58, 2.67, 2.67, 2.67, 2.67, 2.68, 2.72, 2.72, 2.76, 2.76, 2.8]}, "next_atom_beyond_those_A": 3.75, "Voronoi_volume_A3": 14.6}, "nearest_atom_to_that_site_now_A": 1.61, "Si_to_that_A": 1.61, "over_the_lowest_form_eV": {"r²SCAN": 0.68}}, {"form": "E", "Si": {"height_A": 0.02, "neighbours_A": {"Ir": [2.6, 2.63, 2.66, 2.67, 2.71, 2.75, 2.76, 2.77, 2.81, 2.83, 2.84]}, "next_atom_beyond_those_A": 3.8, "Voronoi_volume_A3": 15.5, "from_the_nearest_Ir_site_A": 0.11, "Bader_charge_e": 0.87}, "emptiest_Ir_site_before_it_was_emptied": {"height_A": 1.29, "neighbours_A": {"Ir": [2.58, 2.67, 2.67, 2.67, 2.67, 2.68, 2.72, 2.72, 2.76, 2.76, 2.8]}, "next_atom_beyond_those_A": 3.75, "Voronoi_volume_A3": 14.6}, "nearest_atom_to_that_site_now_A": 2.47, "Si_to_that_A": 2.72, "over_the_lowest_form_eV": {"r²SCAN": 0.75}}, {"form": "F", "Si": {"height_A": 0.26, "neighbours_A": {"Ir": [2.47, 2.5, 2.58, 2.68, 2.74, 2.81, 2.88, 2.93, 2.95, 2.99, 3.13]}, "next_atom_beyond_those_A": 3.49, "Voronoi_volume_A3": 16.3, "from_the_nearest_Ir_site_A": 0.38, "Bader_charge_e": 0.98}, "emptiest_Ir_site_before_it_was_emptied": {"height_A": 2.34, "neighbours_A": {"Ir": [2.67, 2.67, 2.68, 2.72, 2.72, 2.74, 2.74, 2.74, 2.74, 2.74, 2.75, 2.75]}, "next_atom_beyond_those_A": 3.82, "Voronoi_volume_A3": 14.3}, "nearest_atom_to_that_site_now_A": 2.4, "Si_to_that_A": 2.4, "over_the_lowest_form_eV": {"r²SCAN": 0.92}}], "lowest_form_over_the_lowest_state_of_Si_here_eV": {"r²SCAN": 1.2, "PBEsol": 1.41, "RPBE": 1.12}, "main_hops": [{"hop": 1, "between_forms": ["B", "B"], "atoms_that_move_A": [["Si", 3.68]], "Si_at_the_top": {"height_A": 0.01, "neighbours_A": {"Ir": [2.18, 2.18, 2.32, 2.32, 2.66, 2.68, 2.69]}, "next_atom_beyond_those_A": 3.71, "Voronoi_volume_A3": 15.4, "Bader_charge_e": 2.04}, "top_over_its_two_ends_eV": {"r²SCAN": [1.16, 1.16]}, "top_over_the_lowest_form_eV": {"r²SCAN": 1.4}}, {"hop": 2, "between_forms": ["C", "B"], "atoms_that_move_A": [["Ir", 2.68]], "Ir_at_the_top": {"height_A": 0.87, "neighbours_A": {"Si": [2.31], "Ir": [2.51, 2.54, 2.55, 2.69, 2.74, 2.74]}, "next_atom_beyond_those_A": 3.21, "Voronoi_volume_A3": 16.7, "Bader_charge_e": -0.39}, "top_over_its_two_ends_eV": {"r²SCAN": [1.13, 1.27]}, "top_over_the_lowest_form_eV": {"r²SCAN": 1.5}}, {"hop": 3, "between_forms": ["D", "F"], "atoms_that_move_A": [["Ir", 2.48], ["Si", 1.14]], "Si_at_the_top": {"height_A": 0.33, "neighbours_A": {"Ir": [2.27, 2.42, 2.44, 2.5, 2.57, 2.66, 2.72, 2.74, 2.8, 2.91]}, "next_atom_beyond_those_A": 3.11, "Voronoi_volume_A3": 13.1, "Bader_charge_e": 1.59}, "top_over_its_two_ends_eV": {"r²SCAN": [1.24, 1.0]}, "top_over_the_lowest_form_eV": {"r²SCAN": 1.92}}, {"hop": 4, "between_forms": ["C", "one that isn't listed"], "atoms_that_move_A": [["Ir", 2.67]], "Ir_at_the_top": {"height_A": 0.38, "neighbours_A": {"Si": [2.25], "Ir": [2.65, 2.71, 2.73, 2.88, 3.01]}, "next_atom_beyond_those_A": 3.07, "Voronoi_volume_A3": 18.7, "Bader_charge_e": -0.45}, "top_over_the_lowest_form_eV": {"r²SCAN": 1.94}}, {"hop": 5, "between_forms": ["E", "F"], "atoms_that_move_A": [["Ir", 2.59]], "Ir_at_the_top": {"height_A": 1.47, "neighbours_A": {"Si": [2.27], "Ir": [2.49, 2.59, 2.68, 2.76, 2.88]}, "next_atom_beyond_those_A": 3.01, "Voronoi_volume_A3": 17.6, "Bader_charge_e": -0.5}, "top_over_its_two_ends_eV": {"r²SCAN": [1.27, 1.1]}, "top_over_the_lowest_form_eV": {"r²SCAN": 2.02}}], "lowest_route_along_[1-10]": {"hops_in_a_repeat": 6, "repeat_A": {"[1-10]": 5.44, "[33-2]": 0.0}, "highest_hop": 2, "migration_barrier_eV": {"r²SCAN": 1.5, "PBEsol": 1.59, "RPBE": 1.38}}, "lowest_route_along_[33-2]": {"hops_in_a_repeat": 6, "repeat_A": {"[1-10]": 1.36, "[33-2]": 4.51}, "highest_hop": 5, "migration_barrier_eV": {"r²SCAN": 2.02, "PBEsol": 2.12, "RPBE": 1.84}}}, {"defect": "Si as an interstitial, or on a site beside an interstitial Ir atom", "not_calculated": "The learned potential put this defect's forms, and any routes that it found, over 1 eV above another's."}], "result": {"in the perfect crystal": {"carried_in_r²SCAN_by": "Si in place of Ir, with one Ir vacancy", "activation_energy_eV": {"r²SCAN": 3.21, "PBEsol": 3.6, "RPBE": 2.99}}, "along [1-10]": {"carried_in_r²SCAN_by": "Si in place of Ir, with one Ir vacancy", "activation_energy_eV": {"r²SCAN": 2.7, "PBEsol": 3.0, "RPBE": 2.5}}, "along [33-2]": {"carried_in_r²SCAN_by": "Si in place of Ir, with one Ir vacancy", "activation_energy_eV": {"r²SCAN": 3.22, "PBEsol": 3.53, "RPBE": 2.97}}, "segregation_energy_eV_negative_if_bound": {"r²SCAN": -0.54, "PBEsol": -0.54, "RPBE": -0.51}, "easiest_top_over_the_lowest_state_in_the_perfect_crystal_eV": {"r²SCAN": 2.16, "PBEsol": 2.47, "RPBE": 1.99}, "easiest_direction_less_the_perfect_crystal_eV": {"r²SCAN": -0.51, "PBEsol": -0.6, "RPBE": -0.48}, "agreement": "The methods agree on the sign. In r²SCAN, PBEsol and RPBE the activation energy is lower along the boundary. They span 0.12 eV, or 20% of the largest.", "with_the_segregation_energy_counted": {"about": "That difference plus the segregation energy is the change in the activation energy of the flux of Si, while it's dilute and in equilibrium with the perfect crystal. A strongly bound one soon fills its sites, and then gains less.", "easiest_direction_less_the_perfect_crystal_eV": {"r²SCAN": -1.05, "PBEsol": -1.14, "RPBE": -1.0}, "agreement": "The methods agree on the sign. In r²SCAN, PBEsol and RPBE that flux has a lower activation energy along the boundary. They span 0.14 eV, or 12% of the largest."}, "log10_rates": {"about": "The common logarithm of (kT/h) exp(−E/kT), per second, with that activation energy as E. The prefactor is assumed, and entropies and correlation are left out, so it may be off by a few powers of ten.", "at_100_C": {"easiest direction": {"r²SCAN": -23.6, "PBEsol": -27.6, "RPBE": -20.9, "spread": 6.7}, "perfect crystal": {"r²SCAN": -30.5, "PBEsol": -35.7, "RPBE": -27.5, "spread": 8.2}}, "at_400_C": {"easiest direction": {"r²SCAN": -7.1, "PBEsol": -9.3, "RPBE": -5.6, "spread": 3.7}, "perfect crystal": {"r²SCAN": -10.9, "PBEsol": -13.8, "RPBE": -9.2, "spread": 4.6}}}}, "structures": {"of": "Si in place of Ir, with one Ir vacancy, at the boundary, relaxed in r²SCAN", "cell_A": [[9.5158, -4.5086, 0.0], [0.0, 9.0173, 0.0], [0.0, 0.0, 25.7641]], "boundary_at_z_A": 12.88, "symbols": "Ir Ir Ir Ir Ir Ir Ir Ir Ir Ir Ir Ir Ir Ir Ir Ir Ir Ir Ir Ir Ir Ir Ir Ir Ir Ir Ir Ir Ir Ir Ir Ir Ir Ir Ir Ir Ir Ir Ir Ir Ir Ir Ir Ir Ir Ir Ir Ir Ir Ir Ir Ir Ir Ir Ir Ir Ir Ir Ir Ir Ir Ir Ir Ir Ir Ir Ir Ir Ir Ir Ir Ir Ir Ir Ir Ir Ir Ir Ir Ir Ir Ir Ir Ir Ir Ir Ir Ir Ir Ir Ir Ir Ir Ir Ir Ir Ir Ir Ir Ir Ir Ir Ir Ir Ir Ir Ir Ir Ir Ir Ir Ir Ir Ir Ir Ir Ir Ir Ir Ir Ir Ir Ir Ir Ir Ir Ir Ir Ir Ir Ir Ir Ir Ir Ir Ir Ir Ir Ir Ir Ir Ir Ir Ir Ir Ir Ir Ir Ir Ir Ir Ir Si", "lowest_form_A": [[0.68, 2.23, 0.0], [2.04, 0.2, 1.29], [2.04, 0.2, 24.47], [2.04, 6.74, 0.0], [3.4, 4.71, 1.29], [3.4, 4.71, 24.47], [3.4, 2.23, 0.0], [4.76, 0.2, 1.29], [4.76, 0.2, 24.47], [4.76, 6.74, 0.0], [6.12, 4.71, 1.29], [6.12, 4.71, 24.47], [6.12, 2.23, 0.0], [7.48, 0.2, 1.29], [7.48, 0.2, 24.47], [7.48, 6.74, 0.0], [8.84, 4.71, 1.29], [8.84, 4.71, 24.47], [8.84, 2.23, 0.0], [10.2, 0.2, 1.29], [10.2, 0.2, 24.47], [2.04, 2.67, 2.35], [0.68, 0.62, 3.56], [3.4, 3.07, 4.7], [2.04, 1.02, 5.88], [2.04, 3.48, 7.04], [0.69, 1.43, 8.21], [3.42, 3.9, 9.37], [2.07, 1.91, 10.59], [3.44, 2.26, 12.88], [2.07, 4.33, 13.95], [2.05, 1.86, 15.19], [3.4, 3.89, 16.39], [0.69, 1.44, 17.56], [2.05, 3.48, 18.71], [2.04, 1.02, 19.89], [3.4, 3.07, 21.06], [0.68, 0.62, 22.2], [2.04, 2.67, 23.42], [3.4, 7.18, 2.35], [2.04, 5.13, 3.56], [4.76, 7.58, 4.71], [3.4, 5.53, 5.88], [3.4, 7.98, 7.03], [2.04, 5.95, 8.22], [4.75, 8.41, 9.34], [3.4, 6.29, 10.58], [3.4, 8.82, 11.59], [4.77, 6.77, 12.88], [3.41, 8.82, 14.16], [3.4, 6.34, 15.18], [4.76, 8.39, 16.43], [2.04, 5.94, 17.55], [3.4, 7.99, 18.73], [3.4, 5.53, 19.89], [4.76, 7.58, 21.06], [2.04, 5.13, 22.2], [3.4, 7.18, 23.42], [4.76, 2.67, 2.35], [3.4, 0.62, 3.56], [6.11, 3.07, 4.71], [4.76, 1.02, 5.88], [4.76, 3.48, 7.03], [3.4, 1.45, 8.21], [6.1, 3.9, 9.36], [4.75, 1.88, 10.56], [6.12, 2.3, 12.87], [4.76, 4.31, 14.07], [4.76, 1.85, 15.19], [6.11, 3.89, 16.41], [3.4, 1.44, 17.56], [4.76, 3.48, 18.72], [4.76, 1.02, 19.89], [6.12, 3.07, 21.05], [3.4, 0.62, 22.2], [4.76, 2.67, 23.42], [6.12, 7.18, 2.35], [4.76, 5.13, 3.56], [7.48, 7.58, 4.71], [6.12, 5.53, 5.88], [6.12, 7.99, 7.03], [4.76, 5.95, 8.24], [7.47, 8.39, 9.34], [6.1, 6.32, 10.56], [6.1, 8.82, 11.6], [7.46, 6.76, 12.87], [6.12, 8.81, 14.17], [6.12, 6.34, 15.2], [7.48, 8.4, 16.42], [4.76, 5.94, 17.55], [6.12, 7.99, 18.73], [6.12, 5.53, 19.89], [7.49, 7.58, 21.05], [4.76, 5.13, 22.2], [6.12, 7.18, 23.42], [7.48, 2.67, 2.35], [6.12, 0.62, 3.56], [8.82, 3.07, 4.72], [7.47, 1.02, 5.87], [7.47, 3.48, 7.04], [6.11, 1.44, 8.2], [8.84, 3.9, 9.34], [7.46, 1.86, 10.55], [7.46, 4.3, 11.58], [8.84, 2.26, 12.88], [7.47, 4.3, 14.15], [7.48, 1.84, 15.21], [8.84, 3.89, 16.42], [6.12, 1.43, 17.56], [7.47, 3.48, 18.72], [7.48, 1.02, 19.89], [8.84, 3.07, 21.06], [6.12, 0.62, 22.2], [7.48, 2.67, 23.42], [8.84, 7.18, 2.35], [7.48, 5.13, 3.56], [10.21, 7.58, 4.72], [8.84, 5.53, 5.87], [8.83, 7.99, 7.02], [7.48, 5.94, 8.21], [10.2, 8.4, 9.34], [8.84, 6.35, 10.54], [8.84, 8.79, 11.59], [10.18, 6.78, 12.88], [8.84, 8.81, 14.16], [8.85, 6.35, 15.22], [10.21, 8.4, 16.41], [7.48, 5.94, 17.56], [8.85, 7.99, 18.73], [8.84, 5.53, 19.89], [10.2, 7.58, 21.06], [7.48, 5.13, 22.2], [8.84, 7.18, 23.42], [10.2, 2.67, 2.35], [8.84, 0.62, 3.56], [11.55, 3.07, 4.71], [10.2, 1.02, 5.88], [10.19, 3.48, 7.03], [8.83, 1.42, 8.21], [11.56, 3.88, 9.35], [10.2, 1.82, 10.57], [10.2, 4.31, 11.59], [11.57, 2.3, 12.88], [10.2, 4.31, 14.16], [10.21, 1.83, 15.2], [11.56, 3.88, 16.43], [8.84, 1.44, 17.56], [10.2, 3.48, 18.73], [10.2, 1.02, 19.88], [11.56, 3.07, 21.06], [8.84, 0.62, 22.2], [10.2, 2.67, 23.42], [2.09, 4.33, 11.52]], "top_of_the_easiest_route_A": [[0.68, 2.23, 0.0], [2.04, 0.2, 1.29], [2.04, 0.2, 24.47], [2.04, 6.74, 0.0], [3.4, 4.71, 1.29], [3.4, 4.71, 24.47], [3.4, 2.23, 0.0], [4.76, 0.2, 1.29], [4.76, 0.2, 24.47], [4.76, 6.74, 0.0], [6.12, 4.71, 1.29], [6.12, 4.71, 24.47], [6.12, 2.23, 0.0], [7.48, 0.2, 1.29], [7.48, 0.2, 24.47], [7.48, 6.74, 0.0], [8.84, 4.71, 1.29], [8.84, 4.71, 24.47], [8.84, 2.23, 0.0], [10.2, 0.2, 1.29], [10.2, 0.2, 24.47], [2.04, 2.66, 2.35], [0.68, 0.6, 3.56], [3.39, 3.06, 4.7], [2.04, 1.0, 5.88], [2.04, 3.46, 7.05], [0.68, 1.4, 8.19], [3.4, 3.86, 9.38], [2.04, 1.82, 10.56], [3.43, 2.14, 12.83], [2.07, 1.93, 15.18], [3.4, 3.94, 16.38], [0.69, 1.48, 17.57], [2.04, 3.52, 18.72], [2.04, 1.05, 19.9], [3.4, 3.09, 21.07], [0.68, 0.63, 22.2], [2.04, 2.68, 23.42], [3.4, 7.17, 2.35], [2.04, 5.11, 3.56], [4.76, 7.56, 4.7], [3.4, 5.51, 5.88], [3.4, 7.96, 7.02], [2.04, 5.91, 8.22], [4.74, 8.36, 9.33], [3.41, 6.28, 10.53], [3.39, 8.75, 11.59], [4.74, 6.71, 12.91], [3.41, 8.87, 14.18], [3.4, 6.46, 15.33], [4.76, 8.46, 16.44], [2.03, 5.99, 17.56], [3.4, 8.02, 18.75], [3.4, 5.55, 19.89], [4.76, 7.6, 21.06], [2.04, 5.14, 22.2], [3.4, 7.18, 23.42], [4.76, 2.66, 2.35], [3.4, 0.61, 3.56], [6.1, 3.05, 4.71], [4.76, 1.0, 5.87], [4.76, 3.45, 7.03], [3.39, 1.41, 8.2], [6.11, 3.85, 9.33], [4.75, 1.8, 10.54], [4.75, 4.24, 11.66], [6.14, 2.26, 12.89], [3.33, 4.51, 13.75], [4.75, 1.93, 15.2], [6.1, 3.93, 16.41], [3.4, 1.5, 17.57], [4.76, 3.52, 18.73], [4.76, 1.05, 19.9], [6.11, 3.09, 21.06], [3.4, 0.63, 22.21], [4.76, 2.68, 23.42], [6.12, 7.17, 2.35], [4.76, 5.11, 3.56], [7.48, 7.56, 4.71], [6.12, 5.51, 5.87], [6.11, 7.96, 7.02], [4.76, 5.91, 8.2], [7.47, 8.37, 9.33], [6.11, 6.3, 10.55], [6.09, 8.76, 11.6], [7.45, 6.75, 12.9], [6.1, 8.83, 14.16], [6.12, 6.35, 15.22], [7.47, 8.42, 16.43], [4.77, 5.98, 17.55], [6.12, 8.02, 18.75], [6.12, 5.56, 19.89], [7.49, 7.6, 21.05], [4.76, 5.14, 22.2], [6.12, 7.18, 23.42], [7.48, 2.66, 2.35], [6.12, 0.61, 3.56], [8.83, 3.05, 4.7], [7.48, 1.0, 5.87], [7.48, 3.45, 7.02], [6.11, 1.39, 8.2], [8.83, 3.86, 9.34], [7.47, 1.81, 10.54], [7.45, 4.26, 11.61], [8.84, 2.26, 12.91], [7.46, 4.32, 14.18], [7.45, 1.87, 15.22], [8.85, 3.92, 16.43], [6.12, 1.47, 17.57], [7.48, 3.51, 18.74], [7.47, 1.05, 19.9], [8.83, 3.09, 21.05], [6.12, 0.63, 22.2], [7.48, 2.68, 23.42], [8.84, 7.17, 2.35], [7.48, 5.11, 3.56], [10.2, 7.56, 4.7], [8.84, 5.51, 5.87], [8.84, 7.96, 7.03], [7.48, 5.9, 8.21], [10.21, 8.35, 9.34], [8.85, 6.31, 10.54], [8.8, 8.75, 11.59], [10.16, 6.78, 12.87], [8.86, 8.83, 14.19], [8.86, 6.38, 15.22], [10.21, 8.43, 16.42], [7.49, 5.96, 17.56], [8.84, 8.02, 18.74], [8.84, 5.56, 19.9], [10.21, 7.6, 21.05], [7.48, 5.14, 22.2], [8.84, 7.19, 23.41], [10.2, 2.66, 2.35], [8.84, 0.61, 3.56], [11.55, 3.05, 4.7], [10.2, 1.0, 5.88], [10.19, 3.45, 7.03], [8.84, 1.4, 8.21], [11.55, 3.85, 9.35], [10.23, 1.76, 10.58], [10.19, 4.26, 11.6], [11.56, 2.27, 12.92], [10.21, 4.34, 14.17], [10.18, 1.86, 15.24], [11.56, 3.95, 16.44], [8.82, 1.45, 17.57], [10.2, 3.51, 18.74], [10.2, 1.05, 19.89], [11.56, 3.09, 21.06], [8.83, 0.63, 22.2], [10.19, 2.68, 23.42], [1.56, 4.45, 12.26]]}, "run_times": ["search for forms and paths on the learned potential PET-MAD, 11 runs (107 to 154 atoms): 3 to 817 s each on 8 vCPUs (AMD EPYC, Intel Xeon).", "search for forms and paths on the learned potential PET-MAD, 2 runs (153 to 155 atoms): 1,031 to 4,757 s each on 16 vCPUs (AMD EPYC, Intel Xeon).", "r²SCAN relaxations of forms, paths and saddles in the DFT code, 19 runs (153 to 154 atoms): 294 to 5,033 s each on 16 vCPUs (AMD EPYC, AMD EPYC 9755, Intel Xeon, Intel Xeon 6975P-C, Intel Xeon Platinum 8259CL, Intel Xeon Platinum 8488C).", "r²SCAN single point, with a search for lower electronic states, in the DFT code, 5 runs (107 to 154 atoms): 375 to 1,536 s each on 16 vCPUs (AMD EPYC).", "PBEsol stresses of the perfect crystal, for its lattice, in the DFT code (1 atoms): 5 s on 16 vCPUs (AMD EPYC).", "PBEsol single point, with a search for lower electronic states, in the DFT code, 4 runs (153 to 154 atoms): 24 to 41 s each on one H100.", "RPBE stresses of the perfect crystal, for its lattice, in the DFT code (1 atoms): 5 s on 16 vCPUs (AMD EPYC).", "RPBE single point, with a search for lower electronic states, in the DFT code, 4 runs (153 to 154 atoms): 25 to 30 s each on one H100.", "r²SCAN single point, with a search for lower electronic states, in the DFT code, 12 runs (108 to 153 atoms): 43 to 95 s each on one H100.", "r²SCAN single point, with a search for lower electronic states, in the DFT code, 2 runs (108 to 154 atoms): 49 to 67 s each on one H200.", "PBEsol single point, with a search for lower electronic states, in the DFT code (154 atoms): 23 s on one H200.", "RPBE single point, with a search for lower electronic states, in the DFT code (154 atoms): 34 s on one H200.", "r²SCAN relaxations of forms, paths and saddles in the DFT code, 5 runs (107 to 108 atoms): 547 to 1,290 s each on 8 vCPUs (AMD EPYC, Intel Xeon).", "PBEsol single point, with a search for lower electronic states, in the DFT code, 4 runs (107 to 108 atoms): 218 to 310 s each on 8 vCPUs (AMD EPYC, AMD EPYC 9755, Intel Xeon, Intel Xeon 6975P-C).", "RPBE single point, with a search for lower electronic states, in the DFT code, 4 runs (107 to 108 atoms): 169 to 258 s each on 8 vCPUs (AMD EPYC, AMD EPYC 9755)."]}